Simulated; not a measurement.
{"formula": "Mo12P7", "space_group": "P-6", "property": "plasma frequency and Fermi velocity", "method": {"name": "r²SCAN", "program": "The DFT code and BoltzTraP2 26.3.1", "known_error": "In our tests on 28 metals, its plasma frequencies missed the measured ones by 13% in the median and were mostly too high, most of all in the magnets Fe and FeSn, at 1.7 and 2.6 times the measured."}, "notes": ["BoltzTraP2 interpolated the bands from 609 irreducible k-points. The sums over the Fermi surface are at 300 K, without spin–orbit coupling. The plasma frequency is Drude's, unscreened. All electrons are taken to have one mean free path λ, which isn't calculated. Correlations that make electrons heavier are left out."], "structure": {"cell": {"a": 9.876, "c": 3.206}, "sites": [["Mo", "3j", 0.0251, 0.2593, 0], ["Mo", "3j", 0.1286, 0.615, 0], ["Mo", "3k", 0.2298, 0.2027, 0.5], ["Mo", "3k", 0.4967, 0.1473, 0.5], ["P", "1a", 0, 0, 0], ["P", "3j", 0.4551, 0.3049, 0], ["P", "3k", 0.1776, 0.4591, 0.5]], "relaxed_in": "r²SCAN", "starting_structure": "a guess, made by putting other elements into another crystal's structure, and relaxing or resizing it with learned potentials"}, "values": {"plasma_frequency_eV": 2.46, "rms_fermi_velocity_1e5_m_per_s": 2.48, "resistivity_times_mean_free_path_1e-16_ohm_m2": 21.7, "lowest_plasma_frequency_eV": 1.66, "highest_plasma_frequency_eV": 3.56, "resistivity_times_mean_free_path_along_best_axis_1e-16_ohm_m2": 11.0, "resistivity_times_mean_free_path_along_worst_axis_1e-16_ohm_m2": 42.4}, "ground_state": {"method": "r²SCAN", "program": "dft", "energy_above_hull_meV_per_atom": 83, "magnetic_order": "none"}, "notes_on_the_results": {"notes": ["The plasma frequency is 1.66 eV in the ab plane and 3.56 along c, with a root mean square of 2.46. On their own k-mesh, these sums have 0.54 states per eV and atom at the Fermi level.", "The resistivity times λ is 42.4 × 10⁻¹⁶ Ω m² in the ab plane and 11.0 along c, with a harmonic mean of 21.7."]}, "run_times": {"this_property": ["r²SCAN single point with band energies, 7 runs (19 atoms, 192 k-points): from 30 s (bands at 40 k-points) to 95 s (bands at 320 k-points) on 16 vCPUs (Intel Xeon), summing to 7.9 min.", "BoltzTraP2, band interpolation and Boltzmann transport, 4 runs (19 atoms, 12 bands): from 4 s (40 irreducible k-points) to 6 s (609 irreducible k-points) on 4 vCPUs (AMD EPYC), summing to 18 s.", "Together these used 2.1 vCPU-hours."]}}